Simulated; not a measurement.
{"formula": "Cs2Ga6Ge3S14", "space_group": "P-3m1", "property": "band gap", "method": {"name": "HSE06, without phonons or spin–orbit coupling, but for the values that name the coupling", "program": "dft", "known_error": "In our tests on 150 semiconductors to which it gave 1 to 4 eV, HSE06 missed the measured gap by 0.3 eV on average, and was up to about 1 eV too narrow in ionic ones."}, "notes": ["HSE06's band edges were sought on its k-mesh, at points where the ground state's bands lie at or near their edges, and where its own levels pointed to a narrower gap. So a place that symmetry doesn't fix is usually taken from those bands, and is only rough.", "Coordinates of k are in the reciprocal axes of the conventional cell."], "structure": {"cell": {"a": 7.322, "c": 13.188}, "sites": [["Cs", "2d", "1/3", "2/3", 0.3791], ["Ga", "6i", 0.1619, 0.8381, 0.8047], ["Ge", "1a", 0, 0, 0], ["Ge", "2c", 0, 0, 0.4089], ["S", "2d", "1/3", "2/3", 0.8678], ["S", "6i", 0.1698, 0.8302, 0.1296], ["S", "6i", 0.1696, 0.8304, 0.6323]], "relaxed_in": "r²SCAN+rVV10", "starting_structure": "a guess, made by putting other elements into another crystal's structure, and relaxing or resizing it with learned potentials"}, "values": {"band_gap_eV": 2.37, "gap_type": "indirect", "valence_top_at": "K", "conduction_bottom_at": "near k = (0, 0, 0.25)", "least_direct_gap_eV": 2.96, "least_direct_gap_at": "A", "band_gap_with_spin_orbit_eV": 2.37}, "ground_state": {"method": "r²SCAN+rVV10", "program": "dft", "energy_above_hull_meV_per_atom": 0, "band_gap_eV": 1.79, "magnetic_order": "none"}, "notes_on_the_results": {"notes": ["Spin–orbit coupling doesn't change the gap in r²SCAN on this structure, and so is taken not to change HSE06's."]}, "run_times": {"this_property": ["HSE06 single point with band energies (25 atoms, 36 k-points, bands at 4 k-points): 87 s on 32 vCPUs (Intel Xeon).", "r²SCAN single point (25 atoms, 36 k-points): 23 s on 4 vCPUs (Intel Xeon).", "r²SCAN single point (25 atoms, 75 k-points): 7 s on 16 vCPUs (Intel Xeon).", "r²SCAN single point with band energies, 2 runs (25 atoms, 36 k-points): 13 s (bands at 17 k-points) and 18 s (bands at 26 k-points) on 16 vCPUs.", "r²SCAN+SOC single point with band energies (25 atoms, 36 k-points, with a search for the band edges over many further k-points): 34 s on 16 vCPUs (Intel Xeon).", "Together these used 67 vCPU-minutes.", "Of these, the runs added for a study of the band edges with spin–orbit coupling (methods run: r²SCAN, r²SCAN+SOC) used 21 vCPU-minutes.", "A calculation may also rest on runs that weren't added for it."]}}